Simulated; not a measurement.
{"series": "Adsorption of the fluoromethanes on fluorinated rutile TiO₂(110), with 5.2 terminal F and 5.2 bridging F per nm²", "what_changes": "the number of F", "about": "These values are gathered from the members' own records, and the series may have further members that aren't given here. A pair of members is compared in the methods that have both. The methods disagree on it if two put it in opposite orders, each by more than any stated margin, and it's otherwise too close to tell if one is within that margin. Signs are counted likewise. A percentage is null where the mean size is within the margin. Agreement between methods doesn't show that they're right.", "quantities": [{"quantity": "adsorption energy, in eV", "methods_and_checks": ["Plane-wave PAW DFT, with one adsorbate in a periodic slab's cell. A learned potential proposed the poses, r²SCAN+rVV10 relaxed the best, and the other functionals took its lowest structure, which they relaxed again on metals and left as it was elsewhere, so another form may be lower in them. Each value is for the lowest structure found in which the adsorbate stays whole, counted from the clean slab and the free adsorbate, and is negative for binding. A member that reacted in every start, or in effect in its lowest structure, is missing. Reactions weren't searched for and no barrier was calculated, so a member with no remark on a lower product may be only metastable too. Members can also differ in their cell, as each one's coverage shows, and unlike surfaces in their slab's thickness and in how fully they're ended."], "members": [{"member": "CH4", "note": "0.9 per nm²; no bond to the surface; counted from a metastable form of the clean slab; its class is unchecked against measurements", "r²SCAN+rVV10": -0.13, "rev-vdW-DF2": -0.11, "RPBE-D3": -0.15, "HSE06-D3": -0.17, "ωB97M-V": -0.14}, {"member": "CHF3", "note": "0.9 per nm²; no bond to the surface; counted from a metastable form of the clean slab; its class is unchecked against measurements", "r²SCAN+rVV10": -0.27, "rev-vdW-DF2": -0.18, "RPBE-D3": -0.15, "HSE06-D3": -0.21, "ωB97M-V": -0.25}, {"member": "CF4", "note": "0.9 per nm²; no bond to the surface; counted from a metastable form of the clean slab; its class is unchecked against measurements", "r²SCAN+rVV10": -0.22, "rev-vdW-DF2": -0.14, "RPBE-D3": -0.12, "HSE06-D3": -0.16, "ωB97M-V": -0.21}], "agreement": {"margin": 0.05, "all methods": {"on_each_member's_sign": {"agree": 3, "disagree": 0}, "on_each_pair's_order": {"agree": 0, "disagree": 0, "too_close_to_tell": 3}}, "rev-vdW-DF2 against r²SCAN+rVV10": {"on_each_member's_sign": {"agree": 3, "disagree": 0}, "on_each_pair's_order": {"agree": 1, "disagree": 0, "too_close_to_tell": 2}, "mean_difference": 0.0633, "mean_absolute_difference_as_percent_of_the_mean_size": 30.6, "mean_absolute_difference_in_changes_between_members_as_percent_of_their_mean_size": 50.0}, "RPBE-D3 against r²SCAN+rVV10": {"on_each_member's_sign": {"agree": 3, "disagree": 0}, "on_each_pair's_order": {"agree": 0, "disagree": 0, "too_close_to_tell": 3}, "mean_difference": 0.0667, "mean_absolute_difference_as_percent_of_the_mean_size": 38.7, "mean_absolute_difference_in_changes_between_members_as_percent_of_their_mean_size": 100.0}, "HSE06-D3 against r²SCAN+rVV10": {"on_each_member's_sign": {"agree": 3, "disagree": 0}, "on_each_pair's_order": {"agree": 0, "disagree": 0, "too_close_to_tell": 3}, "mean_difference": 0.0267, "mean_absolute_difference_as_percent_of_the_mean_size": 25.8, "mean_absolute_difference_in_changes_between_members_as_percent_of_their_mean_size": 71.4}, "ωB97M-V against r²SCAN+rVV10": {"on_each_member's_sign": {"agree": 3, "disagree": 0}, "on_each_pair's_order": {"agree": 2, "disagree": 0, "too_close_to_tell": 1}, "mean_difference": 0.00667, "mean_absolute_difference_as_percent_of_the_mean_size": 6.5, "mean_absolute_difference_in_changes_between_members_as_percent_of_their_mean_size": 21.4}}}]}